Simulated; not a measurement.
{"material": "Pna2₁ ZnGeN₂(010) on P4₂/nmc HfO₂(100)", "family": "junctions of semiconductors and insulators", "design": {"substrate": "HfO2 P4_2/nmc", "film": "ZnGeN2", "fit": 1}, "method": "One abrupt interface between two stoichiometric slabs in vacuum, at 0 K, with the film strained to the substrate. Each crystal was relaxed beforehand in r²SCAN+rVV10 in VASP. The learned potential PET-MAD ranked its faces and endings, and with D3 chose the arrangement, and but for a ferromagnet set the film's thinning and inner displacements and each slab's far face, which DFT holds as they are. r²SCAN+rVV10 in our DFT code (PAW, 480 eV, dipole correction) relaxed up to 6 Å on each side of the interface, and the same atoms of each slab alone, for up to three pairs of endings. The values are those of the pair with the highest work of separation less what its two cuts cost in the potential. Band edges are those of the unstrained bulk crystals in HSE06, plus any spin–orbit shift from r²SCAN in VASP, lined up by the atoms' potentials in each slab's middle, and followed to the interface along any field there.", "check_against_measurements": {"summary": "The valence offsets were compared with published measurements on 103 pairs, whatever face was measured, and the conduction offsets on 40, many of them derived from measured gaps. They were 0.91 and 0.93 eV off (root mean square). Half of the valence offsets were within 0.38 eV, but 19 missed by over 1 eV, and the worst by 3.9 eV. Sorted afterwards, those with a face that is said to be made neutral by a partly filled plane, or with a warning of a field, did no better than predicting no change, and those with a gap of over 6 eV were about 1.2 eV off. The work and the dipole are unchecked. About a fifth of the library was added after this comparison: most of its magnets, ordered alloys and semimetals, every crystal of over 24 atoms, and those with Pr, Nd or a noble gas.", "properties": {"valence offset": {"bar": "missed, with a mean error in a change of 0.92 eV, against a bar of 0.35 and 1.76 for predicting no change", "least_change_taken_as_resolved": "0.95 eV"}, "conduction offset": {"bar": "missed, with a mean error in a change of 0.70 eV, against a bar of 0.35 and 1.42 for predicting no change", "least_change_taken_as_resolved": "0.95 eV"}}}, "warnings": ["Nothing tests whether the two crystals would react, or whether this interface could be grown. Other faces, endings or oxygen contents can give very different values."], "caution": "Some of these results are doubtful; see the notes after them.", "substrate": {"formula": "HfO2", "space_group": "P4_2/nmc", "lattice_lengths_A": [3.564, 3.564, 5.152], "face": "(100)", "cells_in_the_ending": 1, "outer_planes_before_relaxing": "HfO₂, HfO₂ at 1.8 Å", "hse06_gap_eV": 6.3, "spin_orbit_coupling_included": true, "bare_ionisation_energy_eV": 7.18, "bare_electron_affinity_eV": 0.88}, "film": {"formula": "ZnGeN2", "space_group": "Pna2_1", "lattice_lengths_A": [5.439, 6.42, 5.182], "face": "(010)", "cells_in_the_ending": 1, "outer_planes_before_relaxing": "ZnGeN₂, ZnGeN₂ at 1.7 Å", "hse06_gap_eV": 3.26, "spin_orbit_coupling_included": true, "bare_ionisation_energy_eV": 6.94, "bare_electron_affinity_eV": 3.67}, "fit": "2 cells of ZnGeN₂(010) on 3 of HfO₂(100), with [001] along [001], in 55.1 Å² and 195 atoms; the film is strained by −0.6% and −1.7% in the plane and +1.0% along its normal", "values": {"valence_offset_eV": 1.72, "conduction_offset_eV": -1.32, "work_of_separation_J_per_m2": 1.5, "shortest_distance_across_A": 1.72, "interface_dipole_eV": 1.47, "alignment": "straddling (type I), with the lower conduction edge in ZnGeN₂ and the higher valence edge in ZnGeN₂"}, "standard_errors": {"valence_offset_eV": 0.02, "conduction_offset_eV": 0.02, "interface_dipole_eV": 0.04, "shortest_distance_across_A": 0.03}, "definitions": {"valence_offset_eV": "The film's valence edge less the substrate's.", "conduction_offset_eV": "The film's conduction edge less the substrate's.", "work_of_separation_J_per_m2": "The energy to part the interface into two relaxed slabs, with the film still strained.", "shortest_distance_across_A": "The shortest distance between an atom of the substrate and one of the film.", "interface_dipole_eV": "How far joining raises the film's levels against the substrate's, from where a common vacuum level puts them.", "standard_errors": "Rough allowances for tied endings, a field in a slab or charge in r²SCAN's bands. They aren't statistical, and leave out the method's own error."}, "search": ["the learned potential PET-MAD, with D3's dispersion, relaxed 32 placings of 2 pairs of endings, and has a work of separation of 1.44 J/m² for this one", "HfO₂ ends, before relaxing and in one cell of its face, in HfO₂, HfO₂ at 1.8 Å", "ZnGeN₂ ends, before relaxing and in one cell of its face, in ZnGeN₂, ZnGeN₂ at 1.7 Å"], "other_endings": ["in the same DFT with ZnGeN₂ ending in another arrangement of the same planes, which ranks 0.05 J/m² behind: valence offset +1.68 eV, conduction offset −1.36 eV, dipole +1.40 eV and work of separation 1.51 J/m²", "another pair of endings ties with the first, in this ranking or in the potential's alone, so its values could have come first"], "bonding": "shortest distance across 1.72 Å (Ge–O, the film's atom first); contacts within 1.17 times their covalent radii and 0.7 Å of both atoms' shortest: Ge–O 3.6 per nm² at 1.72–1.93 Å, Zn–O 1.8 per nm² at 2.17 Å, N–Hf 3.6 per nm² at 2.20 Å, Zn–Hf 1.8 per nm² at 2.85 Å", "structure": {"cell_A": [[0.0, 5.152, 0.0], [-10.693, 0.0, 0.0], [0.0, 0.0, 51.84]], "symbols": "Hf O O Hf O O Hf O O Hf O O Hf O O Hf O O Hf O O Hf O O Hf O O Hf O O Hf O O Hf O O Hf O O Hf O O Hf O O Hf O O Hf O O Hf O O Hf O O Hf O O Hf O O Hf O O Hf O O Hf O O Hf O O Hf O O Hf O O Hf O O Hf O O Hf O O Hf O O Hf O O Hf O O N Ge Zn N N Zn Ge N N Ge Zn N N Zn Ge N N Ge Zn N N Zn Ge N N Ge Zn N N Zn Ge N N Ge Zn N N Zn Ge N N Ge Zn N N Zn Ge N N Ge Zn N N Zn Ge N N Ge Zn N N Zn Ge N N Ge Zn N N Zn Ge N N Ge Zn N N Zn Ge N N Ge Zn N N Zn Ge N N Ge Zn N N Zn Ge N", "substrate_atoms": 99, "positions_from_the_learned_potential_A": [[-7.13, 2.05, 7.16], [-5.35, 0.91, 6.82], [-5.35, 3.34, 6.88], [-5.35, 4.68, 8.42], [-7.13, 0.69, 8.67], [-7.13, 3.31, 8.72], [-7.13, 2.52, 10.65], [-5.35, 1.57, 10.64], [-5.35, 4.14, 10.48], [-5.35, 0.0, 12.32], [-7.13, 1.04, 12.32], [-7.13, 3.61, 12.32], [-7.13, 2.58, 14.11], [-5.35, 1.54, 14.11], [-5.35, 4.11, 14.11], [-5.35, 0.0, 15.89], [-7.13, 1.04, 15.89], [-7.13, 3.61, 15.89], [-7.13, 2.58, 17.67], [-5.35, 1.54, 17.67], [-5.35, 4.11, 17.67], [-5.35, 0.0, 19.45], [-7.13, 1.04, 19.45], [-7.13, 3.61, 19.45], [-7.08, 2.58, 21.19], [-5.3, 1.68, 21.02], [-5.65, 4.27, 21.33], [-5.42, 5.0, 23.29], [-7.04, 1.15, 22.87], [-7.25, 3.81, 23.45], [-7.08, 2.41, 24.85], [-5.44, 1.27, 24.79], [-5.18, 3.71, 25.31], [-3.56, 2.05, 7.16], [-1.78, 0.91, 6.82], [-1.78, 3.34, 6.88], [-1.78, 4.68, 8.42], [-3.56, 0.69, 8.67], [-3.57, 3.31, 8.72], [-3.56, 2.52, 10.65], [-1.78, 1.57, 10.64], [-1.78, 4.14, 10.48], [-1.78, 0.0, 12.32], [-3.56, 1.04, 12.32], [-3.56, 3.61, 12.32], [-3.56, 2.58, 14.11], [-1.78, 1.54, 14.11], [-1.78, 4.11, 14.11], [-1.78, 0.0, 15.89], [-3.56, 1.04, 15.89], [-3.56, 3.61, 15.89], [-3.56, 2.58, 17.67], [-1.78, 1.54, 17.67], [-1.78, 4.11, 17.67], [-1.78, 0.0, 19.45], [-3.56, 1.04, 19.45], [-3.56, 3.61, 19.45], [-3.53, 2.53, 21.2], [-1.79, 1.49, 21.21], [-1.76, 4.04, 21.3], [-1.9, 4.99, 23.11], [-3.6, 0.95, 23.03], [-3.96, 3.52, 23.03], [-3.53, 2.36, 24.74], [-1.86, 0.93, 25.05], [-1.79, 3.24, 24.02], [-0.0, 2.05, 7.16], [-8.91, 0.91, 6.82], [-8.91, 3.34, 6.88], [-8.91, 4.68, 8.42], [-10.69, 0.69, 8.67], [-0.0, 3.31, 8.72], [-10.69, 2.52, 10.65], [-8.91, 1.57, 10.64], [-8.91, 4.14, 10.48], [-8.91, 0.0, 12.32], [0.0, 1.04, 12.32], [0.0, 3.61, 12.32], [0.0, 2.58, 14.11], [-8.91, 1.54, 14.11], [-8.91, 4.11, 14.11], [-8.91, 0.0, 15.89], [0.0, 1.04, 15.89], [0.0, 3.61, 15.89], [0.0, 2.58, 17.67], [-8.91, 1.54, 17.67], [-8.91, 4.11, 17.67], [-8.91, 0.0, 19.45], [0.0, 1.04, 19.45], [0.0, 3.61, 19.45], [-0.0, 2.55, 21.23], [-8.94, 1.46, 21.27], [-8.77, 4.07, 21.18], [-8.86, 0.05, 22.89], [-0.11, 0.8, 22.95], [-10.16, 3.37, 23.06], [-0.13, 2.14, 24.63], [-8.83, 1.34, 24.64], [-10.5, 3.62, 25.77], [-10.51, 3.26, 45.02], [-1.38, 3.92, 44.57], [-10.64, 1.39, 44.71], [-1.7, 0.51, 44.73], [-7.78, 3.09, 43.33], [-9.63, 3.83, 43.28], [-7.83, 1.23, 43.23], [-9.59, 0.69, 43.12], [-1.57, 0.69, 41.7], [-10.5, 1.25, 41.59], [-1.63, 3.82, 41.56], [-10.43, 3.1, 41.51], [-9.75, 0.52, 40.08], [-7.86, 1.24, 39.99], [-9.69, 3.82, 39.98], [-7.92, 3.26, 39.88], [-10.6, 3.26, 38.46], [-1.67, 3.82, 38.36], [-10.53, 1.24, 38.36], [-1.73, 0.52, 38.27], [-7.77, 3.1, 36.84], [-9.66, 3.82, 36.74], [-7.83, 1.24, 36.74], [-9.59, 0.69, 36.64], [-1.57, 0.69, 35.22], [-10.5, 1.24, 35.12], [-1.64, 3.82, 35.12], [-10.44, 3.1, 35.02], [-9.75, 0.52, 33.6], [-7.86, 1.24, 33.5], [-9.69, 3.82, 33.5], [-7.92, 3.26, 33.4], [-10.6, 3.26, 31.98], [-1.67, 3.81, 31.85], [-10.55, 1.25, 31.91], [-1.73, 0.51, 31.79], [-7.77, 3.1, 30.36], [-9.68, 3.82, 30.28], [-7.83, 1.25, 30.34], [-9.58, 0.69, 30.24], [-1.55, 0.63, 28.75], [-10.49, 1.24, 28.71], [-1.67, 3.74, 28.41], [-10.43, 3.1, 28.57], [-9.67, 0.54, 27.27], [-7.98, 1.37, 27.41], [-9.51, 3.89, 27.15], [-7.8, 3.22, 26.78], [-5.17, 3.26, 45.02], [-6.73, 3.92, 44.57], [-5.29, 1.39, 44.71], [-7.04, 0.51, 44.73], [-2.44, 3.09, 43.33], [-4.28, 3.83, 43.28], [-2.49, 1.23, 43.23], [-4.24, 0.69, 43.12], [-6.92, 0.69, 41.7], [-5.15, 1.25, 41.59], [-6.98, 3.82, 41.56], [-5.09, 3.1, 41.51], [-4.4, 0.52, 40.08], [-2.51, 1.24, 39.99], [-4.34, 3.82, 39.98], [-2.58, 3.26, 39.88], [-5.25, 3.26, 38.46], [-7.01, 3.82, 38.36], [-5.18, 1.24, 38.36], [-7.08, 0.52, 38.27], [-2.42, 3.1, 36.84], [-4.31, 3.82, 36.74], [-2.48, 1.24, 36.74], [-4.24, 0.69, 36.64], [-6.92, 0.69, 35.22], [-5.15, 1.24, 35.12], [-6.98, 3.82, 35.12], [-5.09, 3.1, 35.02], [-4.4, 0.52, 33.6], [-2.51, 1.24, 33.5], [-4.34, 3.82, 33.5], [-2.58, 3.26, 33.4], [-5.25, 3.26, 31.98], [-7.01, 3.82, 31.88], [-5.17, 1.25, 31.89], [-7.06, 0.52, 31.83], [-2.41, 3.09, 30.3], [-4.3, 3.82, 30.25], [-2.48, 1.23, 30.26], [-4.24, 0.7, 30.21], [-6.88, 0.66, 28.84], [-5.13, 1.25, 28.67], [-6.98, 3.81, 28.61], [-5.15, 3.1, 28.54], [-4.32, 0.53, 27.24], [-2.48, 1.18, 27.11], [-4.39, 3.91, 27.05], [-2.8, 3.12, 26.7]], "relaxed_positions_A": [[-7.13, 2.05, 7.16], [-5.35, 0.91, 6.82], [-5.35, 3.34, 6.88], [-5.35, 4.68, 8.42], [-7.13, 0.69, 8.67], [-7.13, 3.31, 8.72], [-7.13, 2.52, 10.65], [-5.35, 1.57, 10.64], [-5.35, 4.14, 10.48], [-5.35, 0.0, 12.32], [-7.13, 1.04, 12.32], [-7.13, 3.61, 12.32], [-7.13, 2.58, 14.11], [-5.35, 1.54, 14.11], [-5.35, 4.11, 14.11], [-5.35, 0.0, 15.89], [-7.13, 1.04, 15.89], [-7.13, 3.61, 15.89], [-7.13, 2.58, 17.67], [-5.35, 1.54, 17.67], [-5.35, 4.11, 17.67], [-5.35, 0.0, 19.45], [-7.13, 1.04, 19.45], [-7.13, 3.61, 19.45], [-7.08, 2.59, 21.21], [-5.3, 1.7, 21.0], [-5.63, 4.28, 21.32], [-5.42, 4.99, 23.3], [-7.03, 1.13, 22.84], [-7.26, 3.79, 23.41], [-7.08, 2.43, 24.84], [-5.45, 1.27, 24.79], [-5.2, 3.71, 25.29], [-3.56, 2.05, 7.16], [-1.78, 0.91, 6.82], [-1.78, 3.34, 6.88], [-1.78, 4.68, 8.42], [-3.56, 0.69, 8.67], [-3.57, 3.31, 8.72], [-3.56, 2.52, 10.65], [-1.78, 1.57, 10.64], [-1.78, 4.14, 10.48], [-1.78, 0.0, 12.32], [-3.56, 1.04, 12.32], [-3.56, 3.61, 12.32], [-3.56, 2.58, 14.11], [-1.78, 1.54, 14.11], [-1.78, 4.11, 14.11], [-1.78, 0.0, 15.89], [-3.56, 1.04, 15.89], [-3.56, 3.61, 15.89], [-3.56, 2.58, 17.67], [-1.78, 1.54, 17.67], [-1.78, 4.11, 17.67], [-1.78, 0.0, 19.45], [-3.56, 1.04, 19.45], [-3.56, 3.61, 19.45], [-3.53, 2.53, 21.21], [-1.79, 1.5, 21.19], [-1.77, 4.05, 21.3], [-1.91, 4.96, 23.13], [-3.61, 0.94, 23.01], [-3.95, 3.52, 23.04], [-3.53, 2.35, 24.74], [-1.87, 0.9, 25.05], [-1.79, 3.18, 23.98], [-0.0, 2.05, 7.16], [-8.91, 0.91, 6.82], [-8.91, 3.34, 6.88], [-8.91, 4.68, 8.42], [-10.69, 0.69, 8.67], [-0.0, 3.31, 8.72], [-10.69, 2.52, 10.65], [-8.91, 1.57, 10.64], [-8.91, 4.14, 10.48], [-8.91, 0.0, 12.32], [0.0, 1.04, 12.32], [0.0, 3.61, 12.32], [0.0, 2.58, 14.11], [-8.91, 1.54, 14.11], [-8.91, 4.11, 14.11], [-8.91, 0.0, 15.89], [0.0, 1.04, 15.89], [0.0, 3.61, 15.89], [0.0, 2.58, 17.67], [-8.91, 1.54, 17.67], [-8.91, 4.11, 17.67], [-8.91, 0.0, 19.45], [0.0, 1.04, 19.45], [0.0, 3.61, 19.45], [-0.01, 2.56, 21.24], [-8.94, 1.48, 21.26], [-8.79, 4.08, 21.18], [-8.86, 0.05, 22.88], [-0.12, 0.79, 22.94], [-10.16, 3.37, 23.07], [-0.12, 2.1, 24.63], [-8.82, 1.33, 24.62], [-10.53, 3.6, 25.77], [-10.52, 3.26, 45.02], [-1.38, 3.92, 44.56], [-10.64, 1.4, 44.71], [-1.7, 0.51, 44.72], [-7.79, 3.09, 43.33], [-9.63, 3.83, 43.28], [-7.84, 1.23, 43.23], [-9.59, 0.69, 43.12], [-1.58, 0.69, 41.7], [-10.5, 1.25, 41.59], [-1.64, 3.82, 41.56], [-10.44, 3.1, 41.51], [-9.76, 0.52, 40.08], [-7.86, 1.24, 39.99], [-9.69, 3.82, 39.98], [-7.93, 3.26, 39.88], [-10.6, 3.26, 38.46], [-1.67, 3.82, 38.36], [-10.54, 1.24, 38.36], [-1.74, 0.52, 38.26], [-7.77, 3.1, 36.84], [-9.66, 3.82, 36.74], [-7.83, 1.24, 36.74], [-9.59, 0.69, 36.64], [-1.57, 0.69, 35.22], [-10.51, 1.24, 35.12], [-1.64, 3.82, 35.12], [-10.44, 3.1, 35.02], [-9.76, 0.52, 33.59], [-7.86, 1.24, 33.5], [-9.69, 3.82, 33.5], [-7.93, 3.26, 33.4], [-10.6, 3.26, 31.97], [-1.68, 3.81, 31.85], [-10.55, 1.25, 31.91], [-1.74, 0.51, 31.78], [-7.77, 3.1, 30.35], [-9.68, 3.83, 30.28], [-7.83, 1.25, 30.33], [-9.58, 0.69, 30.23], [-1.55, 0.63, 28.75], [-10.5, 1.25, 28.71], [-1.68, 3.74, 28.41], [-10.44, 3.11, 28.56], [-9.71, 0.56, 27.23], [-7.99, 1.38, 27.39], [-9.53, 3.91, 27.14], [-7.81, 3.23, 26.76], [-5.17, 3.26, 45.02], [-6.73, 3.92, 44.56], [-5.29, 1.4, 44.71], [-7.05, 0.51, 44.72], [-2.44, 3.09, 43.33], [-4.28, 3.83, 43.28], [-2.49, 1.23, 43.23], [-4.25, 0.69, 43.12], [-6.92, 0.69, 41.7], [-5.16, 1.25, 41.59], [-6.98, 3.82, 41.56], [-5.09, 3.1, 41.51], [-4.41, 0.52, 40.08], [-2.52, 1.24, 39.99], [-4.34, 3.82, 39.98], [-2.58, 3.26, 39.88], [-5.25, 3.26, 38.46], [-7.02, 3.82, 38.36], [-5.19, 1.24, 38.36], [-7.08, 0.52, 38.26], [-2.42, 3.1, 36.84], [-4.32, 3.82, 36.74], [-2.49, 1.24, 36.74], [-4.25, 0.69, 36.64], [-6.92, 0.69, 35.22], [-5.16, 1.24, 35.12], [-6.99, 3.82, 35.12], [-5.1, 3.1, 35.02], [-4.41, 0.52, 33.59], [-2.52, 1.24, 33.5], [-4.34, 3.82, 33.5], [-2.58, 3.26, 33.4], [-5.25, 3.26, 31.97], [-7.01, 3.82, 31.88], [-5.17, 1.25, 31.89], [-7.06, 0.51, 31.82], [-2.41, 3.09, 30.29], [-4.31, 3.82, 30.24], [-2.49, 1.23, 30.26], [-4.25, 0.7, 30.19], [-6.89, 0.66, 28.81], [-5.13, 1.26, 28.65], [-6.99, 3.82, 28.6], [-5.15, 3.11, 28.53], [-4.33, 0.54, 27.21], [-2.47, 1.18, 27.11], [-4.4, 3.92, 27.04], [-2.81, 3.12, 26.66]], "largest_force_eV_per_A": 0.078}, "notes_on_the_results": {"known_limit": "The crystals have begun to react or mix, which the values include, where atoms have lost at least half of their shortest bonds to their own crystal and are bonded to the other: 1 O of HfO₂ (from Hf to Ge). Where a line on other endings gives only their values, their warnings weren't printed. Such an ending may have a field, charge in its bands, next to no gap or rearranged atoms, as about half of those in a test of junctions did.", "warnings": ["The interface has rearranged, moving an atom of O in HfO₂ by 2.0 Å. The work includes that, and another search could end elsewhere."]}, "run_times": ["structure search with the learned potential PET-MAD and D3 (195 atoms): 475 s on 16 vCPUs (AMD EPYC).", "r²SCAN+rVV10 potentials and edges of a bulk crystal in our DFT code, 2 runs (6 to 16 atoms): 4 to 10 s each on 16 vCPUs (AMD EPYC).", "HSE06 band edges of a bulk crystal in our DFT code, 2 runs (6 to 16 atoms): 7 to 16 s each on 16 vCPUs (AMD EPYC).", "r²SCAN+rVV10 relaxation of a slab in our DFT code, 5 runs (96 to 195 atoms): 64 to 972 s each on 16 vCPUs (AMD EPYC, Intel Xeon).", "r²SCAN+rVV10 single point of a slab in our DFT code, 5 runs (96 to 195 atoms): 31 to 206 s each on 16 vCPUs (AMD EPYC, Intel Xeon)."]}